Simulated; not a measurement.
{"property": "wetting of a surface by a metal: the energies of its first pseudomorphic layers", "metal": "Mo", "substrate": "Au(100)", "series": ["Whole layers on Au(100), by the metal", "Whole layers of Mo, by the substrate"], "slab": "The slab was cut from the bulk crystal, and its lowest 2 atoms are held. Its cell has 9 atoms.", "method": "Plane-wave PAW DFT, with a dipole correction, a 17×17 k-mesh and 0.15 eV of Gaussian smearing, from which the energies are extrapolated to none. r²SCAN+rVV10 (cutoff 450 eV) chose the structures. PBEsol (420 eV), rev-vdW-DF2 (420 eV) and RPBE (420 eV) relaxed those again wherever they give a value, with no wider search. Each of these has its own lattice constant. In the DFT code each final energy had a search for lower electronic states with collinear spins, which doesn't try every magnetic order. There is no spin–orbit, zero-point or thermal term, and no vibrations were calculated. The free atom is in each method's lowest state, which needn't be the real atom's.", "search": "Each layer has one atom in the face's smallest cell. It was relaxed from each deep hollow of the best stack so far. Each method then relaxed the best again from a shifted start with no symmetry, while the other places may be saddles. The buried layer began as the first, with its atom and the substrate's top one swapped. The face's smallest cell allows nothing with a longer period, such as a slightly denser or looser layer, a dislocation, a ripple, or an alloy or antiferromagnetic order within a layer, any of which could lie lower. The clean face is unreconstructed too, which favours wetting where the real one reconstructs.", "definitions": "A layer's energy is the best stack's with it less the best without it, for each atom, over the unstrained bulk metal. If the first is negative, a whole layer is lower than large islands on this bare surface, so the metal wets it in equilibrium. If it's positive, this pseudomorphic layer alone doesn't wet.", "known_errors": "This method missed our own mark against measurements. In r²SCAN+rVV10 the first layer's sign gave the observed growth in 29 of 35 pairs, and wrongly said 'wets' in 1 and 'does not wet' in 5, while guessing that metals alone are wetted gets 29. Most of the latter misses are cobalt's. Real growth needn't be in equilibrium, and no nitride or carbide was among those pairs. On twelve of their own faces, metals' layers, which should be zero, were within 0.04 eV of it (about 1% of their cohesive energies). The smallest cell can hold a layer that isn't stable. Growing a stack layer by layer can miss a lower one. ", "layers'_energies_over_the_bulk_metal_eV": {"layer 1": {"r²SCAN+rVV10": 1.86, "PBEsol": 1.76, "rev-vdW-DF2": 1.81, "RPBE": 1.94}, "layer 2": {"r²SCAN+rVV10": -0.13, "PBEsol": -0.11, "rev-vdW-DF2": -0.19, "RPBE": -0.31}, "layer 3": {"r²SCAN+rVV10": 0.6, "PBEsol": 0.47, "rev-vdW-DF2": 0.5, "RPBE": 0.54}}, "agreement_on_the_sign": {"layer 1": "all 4 methods agree", "layer 2": "all 4 methods agree", "layer 3": "all 4 methods agree"}, "first_layer's_change_of_the_surface_energy_J_per_m2": {"r²SCAN+rVV10": 3.55, "PBEsol": 3.38, "rev-vdW-DF2": 3.4, "RPBE": 3.53}, "first_layer's_binding_against_free_atoms_eV": {"r²SCAN+rVV10": 4.12, "PBEsol": 5.36, "rev-vdW-DF2": 4.95, "RPBE": 3.71}, "first_layer_buried_under_the_substrate's_top_layer_over_lying_on_it_eV": {"r²SCAN+rVV10": -1.17, "PBEsol": -1.22, "rev-vdW-DF2": -1.21, "RPBE": -1.25}, "free_atom's_unpaired_electrons": {"r²SCAN+rVV10": 6.0, "PBEsol": 6.0, "rev-vdW-DF2": 6.0, "RPBE": 6.0}, "bulk_metal_cohesive_energy_eV": {"r²SCAN+rVV10": 5.99, "PBEsol": 7.12, "rev-vdW-DF2": 6.76, "RPBE": 5.65}, "in_r²SCAN+rVV10": {"surface_cell_ang": [[2.9, 0.0], [0.0, 2.9]], "bulk_metal": "bcc, with a = 3.143 Å", "principal_strains_of_the_layers_percent": {"against its own bcc (100)": [-7.8, -7.8], "against fcc (100) at the same volume per atom": [3.5, 3.5]}, "clean_slab": {"work_function_eV": 5.17}, "with 1 layer": {"neighbours_beneath_from_the_first_layer_up": ["4 Au at 2.79 Å, and straight above Au at a depth of 3.99 Å"], "bader_charges_from_the_first_layer_up_e": [0.43], "Hirshfeld_moments_from_the_first_layer_up_muB": [0.26], "top_layer's_d_band_centre_within_-10_to_8_eV_of_the_Fermi_level_eV": -0.22, "work_function_eV": 4.98, "atoms_ang": ["Au 0.000 0.000 2.000", "Au 1.450 1.450 4.050", "Au 0.000 0.000 6.098", "Au 1.450 1.450 8.152", "Au 0.000 0.000 10.204", "Au 1.450 1.450 12.261", "Au 0.000 0.000 14.310", "Au 1.450 1.450 16.373", "Au 0.000 0.000 18.471", "Mo 1.450 1.450 20.364"]}, "with 2 layers": {"neighbours_beneath_from_the_first_layer_up": ["2 Au at 2.85 Å and 2 Au at 2.96 Å, and straight above Au at a depth of 4.15 Å", "2 Mo at 2.38 Å"], "bader_charges_from_the_first_layer_up_e": [0.44, -0.03], "Hirshfeld_moments_from_the_first_layer_up_muB": [0.0, 0.0], "top_layer's_d_band_centre_within_-10_to_8_eV_of_the_Fermi_level_eV": -0.2, "work_function_eV": 4.38, "atoms_ang": ["Au 0.000 0.000 2.000", "Au 1.450 1.450 4.050", "Au 0.001 0.000 6.100", "Au 1.452 1.450 8.152", "Au 0.002 0.001 10.205", "Au 1.453 1.451 12.258", "Au 0.004 0.001 14.310", "Au 1.451 1.451 16.368", "Au -0.013 0.001 18.456", "Mo 1.327 1.451 20.517", "Mo 3.340 2.901 22.185"]}, "with 3 layers": {"neighbours_beneath_from_the_first_layer_up": ["3 Au at 2.86 Å and 1 Au at 2.87 Å, and straight above Au at a depth of 4.08 Å", "3 Mo at 2.79 Å and 1 Mo at 2.80 Å, and straight above Au at a depth of 3.90 Å", "1 Mo at 2.52 Å, 2 Mo at 2.61 Å and 1 Mo at 2.69 Å, and straight above Mo at a depth of 3.51 Å"], "bader_charges_from_the_first_layer_up_e": [0.41, 0.06, -0.06], "Hirshfeld_moments_from_the_first_layer_up_muB": [0.0, 0.0, 0.0], "top_layer's_d_band_centre_within_-10_to_8_eV_of_the_Fermi_level_eV": -0.02, "work_function_eV": 4.22, "atoms_ang": ["Au 0.000 0.000 2.000", "Au 1.450 1.450 4.050", "Au 0.001 0.001 6.101", "Au 1.452 1.452 8.155", "Au 0.004 0.004 10.210", "Au 1.454 1.454 12.264", "Au 0.004 0.004 14.315", "Au 1.454 1.454 16.375", "Au 0.004 0.004 18.455", "Mo 1.460 1.460 20.455", "Mo 2.904 2.904 22.353", "Mo 4.432 4.432 23.960"]}, "with the buried layer": {"top_atoms_ang": ["Au 0.000 0.000 14.322", "Au 1.450 1.450 16.401", "Mo 0.000 0.000 18.339", "Au 1.450 1.450 20.204"]}}, "run_times": ["r²SCAN+rVV10 relaxation of a bulk metal in the DFT code, 2 runs (1 atoms): 8 to 9 s each on 8 vCPUs (AMD EPYC).", "r²SCAN+rVV10 relaxation of a clean slab (9 atoms): 78 s on 16 vCPUs (AMD EPYC).", "r²SCAN+rVV10 relaxation of whole layers, with the search for lower states, in the DFT code, 8 runs (10 to 12 atoms): 115 to 512 s each on 8 vCPUs (AMD EPYC).", "r²SCAN+rVV10 relaxation of whole layers from a shifted start, with no symmetry, in the DFT code, 8 runs (10 to 12 atoms): 84 to 327 s each on 8 vCPUs (AMD EPYC, Intel Xeon).", "PBEsol relaxation of a bulk metal in the DFT code, 2 runs (1 atoms): 7 s each on 8 vCPUs (AMD EPYC).", "PBEsol relaxation of a clean slab (9 atoms): 11 s on 16 vCPUs (AMD EPYC).", "PBEsol relaxation of whole layers, with the search for lower states, in the DFT code, 4 runs (10 to 12 atoms): 66 to 204 s each on 8 vCPUs (AMD EPYC).", "PBEsol relaxation of whole layers from a shifted start, with no symmetry, in the DFT code, 4 runs (10 to 12 atoms): 55 to 160 s each on 8 vCPUs (AMD EPYC).", "rev-vdW-DF2 relaxation of a bulk metal in the DFT code, 2 runs (1 atoms): 7 s each on 8 vCPUs (AMD EPYC).", "rev-vdW-DF2 relaxation of a clean slab (9 atoms): 9 s on 16 vCPUs (AMD EPYC).", "rev-vdW-DF2 relaxation of whole layers, with the search for lower states, in the DFT code, 4 runs (10 to 12 atoms): 63 to 155 s each on 8 vCPUs (AMD EPYC).", "rev-vdW-DF2 relaxation of whole layers from a shifted start, with no symmetry, in the DFT code, 4 runs (10 to 12 atoms): 68 to 117 s each on 8 vCPUs (AMD EPYC, Intel Xeon).", "RPBE relaxation of a bulk metal in the DFT code, 2 runs (1 atoms): 7 s each on 8 vCPUs (AMD EPYC).", "RPBE relaxation of a clean slab (9 atoms): 8 s on 16 vCPUs (AMD EPYC).", "RPBE relaxation of whole layers, with the search for lower states, in the DFT code, 4 runs (10 to 12 atoms): 60 to 143 s each on 8 vCPUs (AMD EPYC).", "RPBE relaxation of whole layers from a shifted start, with no symmetry, in the DFT code, 4 runs (10 to 12 atoms): 48 to 155 s each on 8 vCPUs (AMD EPYC).", "r²SCAN+rVV10 single point of a clean slab, with the search for lower states, in the DFT code (9 atoms): 63 s on 16 vCPUs (AMD EPYC).", "r²SCAN+rVV10 states of a free atom in the DFT code (1 atoms): 25 s on 8 vCPUs (AMD EPYC).", "PBEsol single point of a clean slab, with the search for lower states, in the DFT code (9 atoms): 38 s on 16 vCPUs (AMD EPYC).", "PBEsol states of a free atom in the DFT code (1 atoms): 10 s on 8 vCPUs (AMD EPYC).", "rev-vdW-DF2 single point of a clean slab, with the search for lower states, in the DFT code (9 atoms): 39 s on 16 vCPUs (AMD EPYC).", "rev-vdW-DF2 states of a free atom in the DFT code (1 atoms): 18 s on 8 vCPUs (AMD EPYC).", "RPBE single point of a clean slab, with the search for lower states, in the DFT code (9 atoms): 40 s on 16 vCPUs (AMD EPYC).", "RPBE states of a free atom in the DFT code (1 atoms): 9 s on 8 vCPUs (AMD EPYC)."]}